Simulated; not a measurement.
{"property": "wetting of a surface by a metal: the energies of its first pseudomorphic layers", "metal": "Cu", "substrate": "Pt(110)", "series": ["Whole layers on Pt(110), by the metal", "Whole layers of Cu, by the substrate"], "slab": "The slab was cut from the bulk crystal, and its lowest 3 atoms are held. Its cell has 11 atoms.", "method": "Plane-wave PAW DFT, with a dipole correction, a 17×12 k-mesh shifted off Γ and 0.15 eV of Gaussian smearing, from which the energies are extrapolated to none. r²SCAN+rVV10 (cutoff 570 eV) chose the structures. PBEsol (420 eV), rev-vdW-DF2 (420 eV) and RPBE (420 eV) relaxed those again wherever they give a value, with no wider search. Each of these has its own lattice constant. In the DFT code each final energy had a search for lower electronic states with collinear spins, which doesn't try every magnetic order. There is no spin–orbit, zero-point or thermal term, and no vibrations were calculated. The free atom is in each method's lowest state, which needn't be the real atom's.", "search": "Each layer has one atom in the face's smallest cell. It was relaxed from each deep hollow of the best stack so far. The stacks of two and three were also built whole on the clean slab, with each layer in either of its two deepest places, and relaxed. Each method then relaxed the best again from a shifted start with no symmetry, while the other places may be saddles. The buried layer began as the first, with its atom and the substrate's top one swapped. The face's smallest cell allows nothing with a longer period, such as a slightly denser or looser layer, a dislocation, a ripple, or an alloy or antiferromagnetic order within a layer, any of which could lie lower. The clean face is unreconstructed too, which favours wetting where the real one reconstructs.", "definitions": "A layer's energy is the best stack's with it less the best without it, for each atom, over the unstrained bulk metal. If the first is negative, a whole layer is lower than large islands on this bare surface, so the metal wets it in equilibrium. If it's positive, this pseudomorphic layer alone doesn't wet.", "known_errors": "This method missed our own mark against measurements. In r²SCAN+rVV10 the first layer's sign gave the observed growth in 29 of 35 pairs, and wrongly said 'wets' in 1 and 'does not wet' in 5, while guessing that metals alone are wetted gets 29. Most of the latter misses are cobalt's. Real growth needn't be in equilibrium, and no nitride or carbide was among those pairs. On twelve of their own faces, metals' layers, which should be zero, were within 0.04 eV of it (about 1% of their cohesive energies). The smallest cell can hold a layer that isn't stable. ", "doubts": ["Some of these results are doubtful; see the notes after them."], "layers'_energies_over_the_bulk_metal_eV": {"layer 1": {"r²SCAN+rVV10": -0.55, "PBEsol": -0.52, "rev-vdW-DF2": -0.53, "RPBE": -0.48}, "layer 2": {"r²SCAN+rVV10": 0.26, "PBEsol": 0.27, "rev-vdW-DF2": 0.19, "RPBE": 0.18}, "layer 3": {"r²SCAN+rVV10": -0.11, "PBEsol": -0.1, "rev-vdW-DF2": -0.09, "RPBE": -0.04}}, "agreement_on_the_sign": {"layer 1": "all 4 methods agree", "layer 2": "all 4 methods agree", "layer 3": "too close to tell, as a value is within 0.04 eV of zero"}, "first_layer's_change_of_the_surface_energy_J_per_m2": {"r²SCAN+rVV10": -0.81, "PBEsol": -0.77, "rev-vdW-DF2": -0.77, "RPBE": -0.68}, "first_layer's_binding_against_free_atoms_eV": {"r²SCAN+rVV10": 4.68, "PBEsol": 4.59, "rev-vdW-DF2": 4.13, "RPBE": 3.51}, "first_layer_buried_under_the_substrate's_top_layer_over_lying_on_it_eV": {"r²SCAN+rVV10": 0.29, "PBEsol": 0.37, "rev-vdW-DF2": 0.33, "RPBE": 0.24}, "free_atom's_unpaired_electrons": {"r²SCAN+rVV10": 1.0, "PBEsol": 1.0, "rev-vdW-DF2": 1.0, "RPBE": 1.0}, "bulk_metal_cohesive_energy_eV": {"r²SCAN+rVV10": 4.14, "PBEsol": 4.08, "rev-vdW-DF2": 3.6, "RPBE": 3.04}, "in_r²SCAN+rVV10": {"surface_cell_ang": [[2.776, 0.0], [0.0, 3.926]], "bulk_metal": "fcc, with a = 3.561 Å", "principal_strains_of_the_layers_percent": {"against its own fcc (110)": [10.2, 10.2]}, "clean_slab": {"work_function_eV": 5.38}, "with 1 layer": {"neighbours_beneath_from_the_first_layer_up": ["1 Pt at 2.51 Å and 4 Pt at 2.61 Å, and straight above Pt at a depth of 2.51 Å"], "bader_charges_from_the_first_layer_up_e": [0.33], "Hirshfeld_moments_from_the_first_layer_up_muB": [0.0], "top_layer's_d_band_centre_within_-10_to_8_eV_of_the_Fermi_level_eV": -1.96, "work_function_eV": 4.77, "atoms_ang": ["Pt 0.000 0.000 2.000", "Pt 1.388 1.963 3.388", "Pt 0.000 0.000 4.776", "Pt 1.389 1.963 6.175", "Pt 0.001 0.000 7.548", "Pt 1.388 1.963 8.948", "Pt 0.000 0.000 10.318", "Pt 1.388 1.963 11.716", "Pt 0.000 0.000 13.110", "Pt 1.388 1.963 14.488", "Pt 0.000 0.000 15.992", "Cu 1.388 1.963 17.000"]}, "with 2 layers": {"neighbours_beneath_from_the_first_layer_up": ["1 Pt at 2.67 Å and 4 Pt at 2.73 Å, and straight above Pt at a depth of 2.67 Å", "1 Pt at 2.40 Å and 4 Cu at 2.64 Å, and straight above Pt at a depth of 2.40 Å"], "bader_charges_from_the_first_layer_up_e": [0.22, 0.08], "Hirshfeld_moments_from_the_first_layer_up_muB": [0.0, 0.02], "top_layer's_d_band_centre_within_-10_to_8_eV_of_the_Fermi_level_eV": -2.09, "work_function_eV": 4.22, "atoms_ang": ["Pt 0.000 0.000 2.000", "Pt 1.388 1.963 3.388", "Pt 0.000 0.000 4.776", "Pt 1.389 1.963 6.177", "Pt 0.002 0.000 7.553", "Pt 1.391 1.963 8.946", "Pt 0.003 0.000 10.332", "Pt 1.392 1.963 11.718", "Pt 0.004 0.000 13.120", "Pt 1.393 1.963 14.524", "Pt 0.005 0.000 15.896", "Cu 1.393 1.963 17.198", "Cu 2.781 3.926 18.297"]}, "with 3 layers": {"neighbours_beneath_from_the_first_layer_up": ["1 Pt at 2.52 Å and 4 Pt at 2.62 Å, and straight above Pt at a depth of 2.52 Å", "2 Cu at 2.40 Å and 2 Pt at 2.78 Å", "2 Cu at 2.46 Å and 4 Cu at 2.49 Å"], "bader_charges_from_the_first_layer_up_e": [0.25, 0.07, 0.01], "Hirshfeld_moments_from_the_first_layer_up_muB": [0.0, 0.0, 0.0], "top_layer's_d_band_centre_within_-10_to_8_eV_of_the_Fermi_level_eV": -2.22, "work_function_eV": 4.77, "atoms_ang": ["Pt 0.000 0.000 2.000", "Pt 1.388 1.963 3.388", "Pt 0.000 0.000 4.776", "Pt 1.387 1.963 6.175", "Pt -0.001 0.000 7.552", "Pt 1.387 1.963 8.948", "Pt -0.001 0.000 10.326", "Pt 1.387 1.963 11.720", "Pt -0.002 0.000 13.125", "Pt 1.386 1.963 14.492", "Pt -0.002 0.000 15.986", "Cu 1.386 1.963 17.016", "Cu 4.161 3.926 18.394", "Cu 5.549 5.889 19.045"]}, "with the buried layer": {"top_atoms_ang": ["Pt 0.003 0.001 13.138", "Pt 1.391 1.964 14.452", "Cu 0.004 0.001 15.885", "Pt 1.392 1.964 16.995"]}}, "notes_on_the_results": {"doubts": ["The program questioned the state or energy of the stack of 3 in r²SCAN+rVV10 (unconfirmed_state).", "The clean slab is magnetic in r²SCAN+rVV10, which may be an artefact, and the energies there include whatever of that magnetism the metal quenches.", "In r²SCAN+rVV10's stack of 3, the upper two layers differ in height by only 0.65 Å, and so are really one denser, buckled layer. The misfit strain of the open face doesn't describe it, and an energy that uses this stack includes that change of structure."]}, "run_times": ["r²SCAN+rVV10 relaxation of a bulk metal in the DFT code, 2 runs (1 atoms): 10 s each on 8 vCPUs (AMD EPYC).", "r²SCAN+rVV10 relaxation of a clean slab (11 atoms): 303 s on 16 vCPUs (AMD EPYC).", "r²SCAN+rVV10 relaxation of whole layers, with the search for lower states, in the DFT code, 17 runs (12 to 14 atoms): 626 to 3,371 s each on 8 vCPUs (AMD EPYC, AMD EPYC 9755, Intel Xeon).", "r²SCAN+rVV10 relaxation of whole layers from a shifted start, with no symmetry, in the DFT code, 5 runs (12 to 14 atoms): 132 to 426 s each on 8 vCPUs (AMD EPYC).", "PBEsol relaxation of a bulk metal in the DFT code, 2 runs (1 atoms): 7 s each on 8 vCPUs (AMD EPYC).", "PBEsol relaxation of a clean slab (11 atoms): 15 s on 16 vCPUs (AMD EPYC).", "PBEsol relaxation of whole layers, with the search for lower states, in the DFT code, 4 runs (12 to 14 atoms): 119 to 270 s each on 8 vCPUs (AMD EPYC).", "PBEsol relaxation of whole layers from a shifted start, with no symmetry, in the DFT code, 4 runs (12 to 14 atoms): 51 to 98 s each on 8 vCPUs (AMD EPYC).", "rev-vdW-DF2 relaxation of a bulk metal in the DFT code, 2 runs (1 atoms): 8 to 9 s each on 8 vCPUs (AMD EPYC).", "rev-vdW-DF2 relaxation of a clean slab (11 atoms): 21 s on 16 vCPUs (AMD EPYC).", "rev-vdW-DF2 relaxation of whole layers, with the search for lower states, in the DFT code, 4 runs (12 to 14 atoms): 112 to 235 s each on 8 vCPUs (AMD EPYC).", "rev-vdW-DF2 relaxation of whole layers from a shifted start, with no symmetry, in the DFT code, 4 runs (12 to 14 atoms): 49 to 82 s each on 8 vCPUs (AMD EPYC).", "RPBE relaxation of a bulk metal in the DFT code, 2 runs (1 atoms): 6 to 8 s each on 8 vCPUs (AMD EPYC).", "RPBE relaxation of a clean slab (11 atoms): 15 s on 16 vCPUs (AMD EPYC).", "RPBE relaxation of whole layers, with the search for lower states, in the DFT code, 4 runs (12 to 14 atoms): 126 to 174 s each on 8 vCPUs (AMD EPYC).", "RPBE relaxation of whole layers from a shifted start, with no symmetry, in the DFT code, 4 runs (12 to 14 atoms): 51 to 67 s each on 8 vCPUs (AMD EPYC).", "r²SCAN+rVV10 single point of a clean slab, with the search for lower states, in the DFT code (11 atoms): 325 s on 16 vCPUs (AMD EPYC).", "r²SCAN+rVV10 states of a free atom in the DFT code (1 atoms): 40 s on 8 vCPUs (AMD EPYC).", "PBEsol single point of a clean slab, with the search for lower states, in the DFT code (11 atoms): 51 s on 16 vCPUs (AMD EPYC).", "PBEsol states of a free atom in the DFT code (1 atoms): 11 s on 8 vCPUs (AMD EPYC).", "rev-vdW-DF2 single point of a clean slab, with the search for lower states, in the DFT code (11 atoms): 60 s on 16 vCPUs (AMD EPYC).", "rev-vdW-DF2 states of a free atom in the DFT code (1 atoms): 23 s on 8 vCPUs (AMD EPYC).", "RPBE single point of a clean slab, with the search for lower states, in the DFT code (11 atoms): 60 s on 16 vCPUs (AMD EPYC).", "RPBE states of a free atom in the DFT code (1 atoms): 11 s on 8 vCPUs (AMD EPYC)."]}